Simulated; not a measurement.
{"property": "nucleation of a metal on a surface: a small cluster, flat against heaped", "metal": "Sb", "atoms": 3, "substrate": "monolayer MoSe₂", "series": ["Sb clusters on monolayer MoSe₂, by the number of atoms", "Clusters of 3 atoms on monolayer MoSe₂, by the metal", "Clusters of 3 Sb atoms, by the substrate"], "slab": "It's one free-standing layer. Its cell has 48 atoms.", "method": "Plane-wave PAW DFT, with a dipole correction, a 2×2 k-mesh and 0.03 eV of Gaussian smearing, from which the energies are extrapolated to none. r²SCAN+rVV10 (cutoff 450 eV) chose the structures. PBEsol (420 eV) and rev-vdW-DF2 (420 eV) relaxed those again wherever they give a value, with no wider search. Each of these has its own lattice constant. In the DFT code each final energy had a search for lower electronic states with collinear spins, which doesn't try every magnetic order. There is no spin–orbit, zero-point or thermal term, and no vibrations were calculated. The free atom is in each method's lowest state, which needn't be the real atom's.", "search": "The learned potentials PET-MAD-S v1.6.0 and PET-OMat-S v1.0.0 (with D3) and a third one relaxed 370 random, grown and altered starts, and any that split or came within 4.3 Å of its periodic image was dropped. r²SCAN+rVV10 at 450 eV on a 1×1 k-mesh shifted off Γ began to relax 11 of their low structures, and went on with 6, of which 3 had the full settings. A potential also chose some of the relaxations' steps, but every structure here ends on DFT's own forces (at most 0.06 eV/Å, or 0.08 in the other relaxed methods). In PBEsol the lone adatom is a lower one, at another site or spin than the one that is printed, from a separate search for its diffusion in the same cell. The clusters had no such search, so that is left out of the agreement on the binding's sign.", "definitions": "A cluster is heaped if an atom sits on top of others, or stands over 1.2 Å above one and clearly further from the slab, so an upright one counts. Any other is called flat, and can be tilted, puckered or even three-dimensional. Either may be a saddle. One under which a bond of the slab has parted counts apart, as reacted. Reactions, alloying and defects weren't searched for. But for their difference, the energies are of the lower of flat and heaped, and a positive binding is a gain.", "known_errors": "This method missed our own marks against measurements. In r²SCAN+rVV10, dimers' binding on metals had a median error of 47% (0.09 eV; always guessing the measured median gives 34%), too strong in 6 of 14, with the right sign in 10 of 11 changes over 0.1 eV. Lone atoms' binding, nearly all on metals, had a median error of 26% (0.53 eV; always guessing the measured median gives 15%), too strong in 21 of 26, with the right sign in 48 of 62 changes over 0.1 eV. Whether the flat cluster of six is the lower gave the observed wetting in 50 of 59 pairs, and wrongly said 'wets' in 9 and 'does not wet' in 0, while guessing that metals alone are wetted gets 50. No nitride, silica or passivated face was among these. A search of twice the effort from another seed, on 25 random pairs of this sort, ended over 0.1 eV lower for 8 of 129 structures and as much higher for 1 (by at most 1.2 eV, or 11% of that one's binding against free atoms). It found 6 forms that the first hadn't, and missed 3. With a denser mesh (and a metal one layer thicker) or a wider sheet, the binding per atom of 12 clusters of four against free atoms moved by at most 0.09 eV (2%). Heaped less flat moved by at most 0.11 eV (10% of its mean size), but for one case whose new search missed the lowest heap, by 2.0 eV.", "energies_eV": {"binding per atom, against lone adatoms": {"r²SCAN+rVV10": 1.68, "PBEsol": 1.87, "rev-vdW-DF2": 1.8}, "binding of the last atom, against a lone adatom": {"r²SCAN+rVV10": 2.39, "PBEsol": 2.57, "rev-vdW-DF2": 2.36}, "binding per atom, against free atoms": {"r²SCAN+rVV10": 1.95, "PBEsol": 2.2, "rev-vdW-DF2": 2.13}}, "agreement_on_the_sign": {"binding per atom, against lone adatoms": "all 2 methods agree"}, "structures_in_r²SCAN+rVV10": {"surface_cell_ang": [[13.22, 0.0], [6.61, 11.44]], "flat": {"shape": "planar", "raised_atoms": 0, "distances_between_neighbours_ang": [2.71, 2.72, 2.84], "each_atom's_nearest_in_the_slab_ang": ["Se 3.65", "Se 3.35", "Se 3.64"], "heights_over_the_clean_slab's_highest_atom_but_H_ang": [3.23, 3.29, 3.39], "largest_move_of_a_slab_atom_but_H_ang": 0.01, "bader_charge_e": 0.13, "atoms'_Hirshfeld_moments_muB": [0.5, -0.2, 0.6], "moment_of_the_cell_muB": 1.0, "highest_filled_and_lowest_empty_level_on_the_mesh_from_the_vacuum_eV": [-4.72, -3.99], "binding_within_the_cluster_lifted_off_and_frozen_eV": 5.18, "binding_of_that_frozen_cluster_to_the_slab_eV": 0.66, "distance_to_its_periodic_image_ang": 10.8, "atoms_from_its_middle_ang": ["Sb -0.75 1.43 -0.07", "Sb -0.86 -1.28 -0.01", "Sb 1.61 -0.15 0.09"], "nearest_slab_atoms_ang": ["Se -0.77 -1.90 -3.31", "Se 0.90 0.98 -3.30", "Se -2.43 0.97 -3.29"]}, "heaped": {"shape": "planar", "raised_atoms": 1, "distances_between_neighbours_ang": [2.64, 2.68], "each_atom's_nearest_in_the_slab_ang": ["Se 4.22", "Se 3.03", "Se 2.69"], "heights_over_the_clean_slab's_highest_atom_but_H_ang": [3.97, 2.86, 2.61], "largest_move_of_a_slab_atom_but_H_ang": 0.05, "bader_charge_e": 0.13, "atoms'_Hirshfeld_moments_muB": [-0.1, 0.6, 0.1], "moment_of_the_cell_muB": 1.0, "highest_filled_and_lowest_empty_level_on_the_mesh_from_the_vacuum_eV": [-4.86, -4.23], "binding_within_the_cluster_lifted_off_and_frozen_eV": 3.9, "binding_of_that_frozen_cluster_to_the_slab_eV": 0.73, "distance_to_its_periodic_image_ang": 8.5, "atoms_from_its_middle_ang": ["Sb 0.04 0.01 0.83", "Sb -1.14 -2.06 -0.29", "Sb 1.10 2.05 -0.54"], "nearest_slab_atoms_ang": ["Se 0.94 1.69 -3.19", "Se -0.71 -1.17 -3.15"]}}, "lone_adatom": {"binding_against_the_free_atom_eV": {"r²SCAN+rVV10": 0.27, "PBEsol": 0.33, "rev-vdW-DF2": 0.33}, "in_r²SCAN+rVV10": {"each_atom's_nearest_in_the_slab_ang": ["Se 3.69"], "heights_over_the_clean_slab's_highest_atom_but_H_ang": [3.16], "largest_move_of_a_slab_atom_but_H_ang": 0.0, "bader_charge_e": 0.06, "atoms'_Hirshfeld_moments_muB": [2.7], "moment_of_the_cell_muB": 3.0, "highest_filled_and_lowest_empty_level_on_the_mesh_from_the_vacuum_eV": [-5.46, -3.86]}}, "free_atom's_unpaired_electrons": {"r²SCAN+rVV10": 3.0, "PBEsol": 3.0, "rev-vdW-DF2": 3.0, "HSE06+D3(BJ)": 3.0}, "clean_slab_in_r²SCAN+rVV10": {"band_edges_from_the_vacuum_on_a_3x3_mesh_through_Gamma_eV": [-5.58, -4.01]}, "other_runs": "Those of the lone adatom, the clean slab and the other references are in this pair's record of two atoms, and each smaller cluster's in its own.", "notes_on_the_results": {"doubts": ["With 3 Sb, a heaped structure that was about 0.9 eV lower on the rough settings didn't keep that form as it was relaxed further. So the heaped one that is left lies high, and the energies that would rest on it are left out."]}, "run_times": ["relaxations with a learned potential, and not DFT, 4 runs (51 atoms): 1 to 12 s each on one shared H100.", "search for a cluster's structures on the learned potential PET-MAD-S v1.6.0 (51 atoms): 179 s on 8 vCPUs (AMD EPYC).", "search for a cluster's structures on the learned potential PET-OMat-S v1.0.0 (51 atoms): 205 s on 8 vCPUs (AMD EPYC).", "r²SCAN+rVV10 points of a first look at a cluster, in the DFT code, 4 runs (51 atoms): 11 to 17 s each on one H100.", "r²SCAN+rVV10 points of a first look at a cluster (first steps chosen on PET-MAD-S v1.6.0, corrected to them), in the DFT code, 2 runs (51 atoms): 18 to 19 s each on one H100.", "r²SCAN+rVV10 points of a first look at a cluster (first steps chosen on PET-OMat-S v1.0.0, corrected to them), in the DFT code, 5 runs (51 atoms): 17 to 26 s each on one H100.", "r²SCAN+rVV10 points that relax a cluster (first steps chosen on PET-OMat-S v1.0.0, corrected to them), in the DFT code, 3 runs (51 atoms): 14 to 24 s each on one H100.", "r²SCAN+rVV10 points that relax a cluster (first steps chosen on PET-MAD-S v1.6.0, corrected to them), in the DFT code (51 atoms): 46 s on one H100.", "r²SCAN+rVV10 points that relax a cluster, in the DFT code (51 atoms): 25 s on one H100.", "r²SCAN+rVV10 points that relax a cluster, with the search for lower states (first steps chosen on PET-OMat-S v1.0.0, corrected to them), in the DFT code (51 atoms): 40 s on one H100.", "r²SCAN+rVV10 points that relax a cluster, with the search for lower states (first steps chosen on PET-MAD-S v1.6.0, corrected to them), in the DFT code (51 atoms): 26 s on one H100.", "r²SCAN+rVV10 points that relax a cluster, with the search for lower states, in the DFT code (51 atoms): 21 s on one H100.", "PBEsol points that relax a cluster, with the search for lower states (first steps chosen on PET-OMat-S v1.0.0, corrected to them), in the DFT code (51 atoms): 26 s on one H100.", "rev-vdW-DF2 points that relax a cluster, with the search for lower states (first steps chosen on PET-OMat-S v1.0.0, corrected to them), in the DFT code (51 atoms): 29 s on one H100.", "r²SCAN+rVV10 single points of a cluster lifted off its slab, with the search for lower states, in the DFT code, 2 runs (3 atoms): 9 to 10 s each on one H100.", "PBEsol points that relax a cluster, with the search for lower states, in the DFT code (51 atoms): 19 s on one H100.", "rev-vdW-DF2 points that relax a cluster, with the search for lower states, in the DFT code (51 atoms): 19 s on one H100."]}